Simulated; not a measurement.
{"material": "amorphous Si₄₇Al₃₀La₂₃ oxide", "family": "silicate, aluminate and oxynitride glasses", "design": {"Al": 30, "Mg": 0, "Sr": 0, "La": 23, "Y": 0, "Sc": 0, "Ta": 0, "Ti": 0, "nitrogen": 0}, "nominal_atomic_percent": {"Si": 17.18, "Al": 10.97, "La": 8.41, "O": 63.44}, "method": "One small cell of this glass, which a learned potential quenched from the melt. r²SCAN in the DFT code relaxed the atoms without spin, in a cell whose volume the potential had set, and HSE06 was run on the result. A gap lies between a cell's highest filled and lowest empty levels at Γ, so tail and defect states count. The formation energy is from the elements' crystals and O₂ and N₂ molecules, with no correction. The quench is many orders of magnitude faster than any real melt's, and the glass has no hydrogen or pores, so a deposited film may be denser or lighter. This composition may crystallise or unmix when it is really melted.", "check_against_measurements": "None of these values has been checked against measurements.", "atoms_in_the_cell": {"Al": 9, "La": 7, "O": 52, "Si": 14}, "shows_crystalline_order": false, "formation_energy_ev_per_atom": -3.197, "r2scan_gap_ev": 4.693, "hse06_gap_ev": 5.835, "relaxation": {"converged": true, "steps": 6, "energy_change_ev": -0.087, "largest_force_left_ev_per_angstrom": 0.033}, "structure_from_the_learned_potential": {"cubic_cell_side_angstrom": 10.55, "positions_angstrom": {"Al": [[9.065, 8.306, 6.863], [0.775, 10.544, 2.125], [3.209, 6.106, 1.785], [9.442, 2.725, 1.63], [0.866, 6.875, 5.359], [1.302, 1.498, 9.336], [3.981, 5.051, 9.189], [2.115, 8.904, 9.294], [5.464, 0.103, 7.169]], "La": [[9.293, 10.307, 10.05], [6.941, 7.504, 9.368], [5.998, 3.051, 6.618], [0.741, 4.902, 9.669], [9.007, 4.843, 5.442], [3.104, 2.873, 1.772], [8.261, 0.73, 4.492]], "O": [[7.475, 9.794, 2.941], [0.328, 0.08, 3.814], [10.204, 1.725, 8.619], [7.375, 7.918, 6.544], [7.229, 9.441, 0.264], [6.756, 0.579, 6.11], [1.883, 5.55, 5.742], [5.795, 1.17, 8.534], [6.69, 6.771, 4.251], [4.705, 6.608, 8.689], [1.163, 7.539, 9.998], [8.925, 8.578, 8.597], [4.841, 7.218, 6.158], [9.748, 9.681, 5.944], [0.004, 6.113, 3.965], [0.128, 9.032, 1.407], [2.536, 0.334, 1.774], [10.262, 3.853, 2.703], [2.745, 8.222, 7.794], [1.593, 0.345, 6.081], [1.567, 2.823, 10.476], [4.279, 4.36, 6.203], [7.923, 2.381, 2.423], [4.807, 3.502, 9.13], [9.982, 6.895, 6.384], [6.584, 7.516, 1.717], [7.263, 5.3, 9.82], [7.025, 4.922, 2.44], [5.211, 2.923, 2.601], [6.711, 2.658, 10.549], [10.175, 4.277, 7.73], [9.143, 2.513, 6.159], [9.172, 3.624, 0.125], [6.95, 5.393, 6.454], [0.083, 6.225, 1.358], [3.485, 9.322, 10.298], [1.393, 8.468, 4.999], [7.955, 3.131, 8.386], [2.301, 7.573, 1.838], [10.238, 1.177, 1.374], [5.058, 9.788, 1.799], [4.383, 1.304, 0.25], [4.17, 0.996, 6.297], [3.295, 5.222, 0.252], [1.066, 10.304, 9.583], [2.056, 4.962, 2.57], [2.573, 4.781, 8.131], [4.639, 6.054, 2.689], [2.619, 1.522, 8.25], [7.069, 3.331, 4.554], [5.248, 9.072, 7.904], [2.157, 2.908, 6.105]], "Si": [[3.854, 10.364, 0.883], [6.405, 6.811, 5.859], [9.45, 2.83, 7.705], [6.711, 3.367, 2.954], [0.46, 5.272, 2.685], [5.387, 2.113, 9.751], [6.599, 9.2, 1.759], [2.643, 1.429, 6.656], [4.273, 7.795, 7.591], [2.715, 4.425, 6.498], [0.91, 7.661, 1.056], [7.733, 3.78, 9.91], [0.682, 9.878, 5.227], [6.206, 6.306, 2.764]]}}, "structure_relaxed_by_dft": {"cubic_cell_side_angstrom": 10.55, "positions_angstrom": {"Al": [[9.065, 8.31, 6.862], [0.777, 10.536, 2.124], [3.218, 6.129, 1.813], [9.465, 2.724, 1.624], [0.879, 6.877, 5.377], [1.291, 1.499, 9.332], [3.965, 5.041, 9.21], [2.098, 8.919, 9.266], [5.447, 0.093, 7.174]], "La": [[9.252, 10.348, 10.035], [6.932, 7.5, 9.355], [5.995, 3.047, 6.605], [0.709, 4.921, 9.643], [9.014, 4.83, 5.422], [3.121, 2.923, 1.723], [8.232, 0.706, 4.507]], "O": [[7.446, 9.797, 2.925], [0.349, 0.084, 3.816], [10.195, 1.72, 8.604], [7.373, 7.938, 6.541], [7.208, 9.427, 0.242], [6.75, 0.571, 6.125], [1.883, 5.541, 5.76], [5.791, 1.159, 8.547], [6.69, 6.788, 4.26], [4.694, 6.6, 8.705], [1.159, 7.548, 9.983], [8.903, 8.587, 8.607], [4.846, 7.206, 6.173], [9.754, 9.687, 5.949], [0.015, 6.114, 3.972], [0.132, 9.034, 1.397], [2.53, 0.354, 1.752], [10.278, 3.867, 2.683], [2.737, 8.215, 7.779], [1.593, 0.343, 6.108], [1.544, 2.848, 10.459], [4.282, 4.377, 6.276], [7.938, 2.387, 2.404], [4.777, 3.486, 9.188], [9.989, 6.896, 6.4], [6.59, 7.506, 1.714], [7.302, 5.281, 9.806], [7.064, 4.937, 2.469], [5.222, 2.972, 2.554], [6.729, 2.631, 10.54], [10.164, 4.269, 7.709], [9.131, 2.507, 6.141], [9.181, 3.595, 0.108], [6.981, 5.406, 6.451], [0.127, 6.221, 1.349], [3.464, 9.344, 10.27], [1.397, 8.47, 5.007], [7.954, 3.107, 8.372], [2.312, 7.598, 1.84], [10.253, 1.173, 1.368], [5.038, 9.743, 1.781], [4.396, 1.296, 0.274], [4.174, 1.033, 6.308], [3.282, 5.232, 0.279], [1.028, 10.301, 9.555], [2.079, 4.965, 2.603], [2.547, 4.772, 8.163], [4.661, 6.045, 2.693], [2.618, 1.508, 8.267], [7.054, 3.278, 4.535], [5.241, 9.058, 7.917], [2.154, 2.912, 6.126]], "Si": [[3.842, 10.355, 0.879], [6.41, 6.82, 5.866], [9.444, 2.817, 7.685], [6.729, 3.372, 2.936], [0.487, 5.282, 2.687], [5.385, 2.095, 9.765], [6.59, 9.188, 1.744], [2.643, 1.436, 6.673], [4.27, 7.78, 7.597], [2.711, 4.42, 6.53], [0.928, 7.673, 1.042], [7.743, 3.756, 9.895], [0.688, 9.884, 5.231], [6.222, 6.31, 2.779]]}}, "run_times": ["a learned potential's quench at 7 K/ps in LAMMPS, 4 melts to a run, 4 runs (402 atoms): 2,874 to 3,466 s each on 4 vCPUs (AMD EPYC).", "a learned potential's quench of 6 small cells in LAMMPS (82 atoms): 169 s on 4 vCPUs (AMD EPYC).", "r²SCAN relaxation, 6 runs (82 atoms): 34 to 55 s each on 16 vCPUs (Intel Xeon).", "r²SCAN single point, 6 runs (82 atoms): 8 to 14 s each on 16 vCPUs (Intel Xeon).", "HSE06 single point, 6 runs (82 atoms): 18 to 44 s each on 16 vCPUs (Intel Xeon)."]}